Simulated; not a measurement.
{"material": "R-3m HgIn(01-12) on P-3m1 GeSb₄Te₇(0001)", "family": "metals on semiconductors and insulators", "design": {"substrate": "GeSb4Te7", "film": "HgIn", "fit": 1}, "method": "Our DFT code. r²SCAN+rVV10 with PAW at 480 eV and a dipole correction, on two stoichiometric slabs that meet at one interface, in vacuum. A metal's slab is about 12 Å thick, and another's about 18 to 22 Å, or less in the densest crystals. The learned potential PET-MAD, with D3, thins the strained film, relaxes each slab's far face, and searches the placings of a few stored endings. It moves a magnetic metal, and some other magnets, only as a whole, and those thin as a usual metal does. For up to three pairs of endings, DFT then relaxes up to 6 Å on each side of the interface, with the rest of the film rigid, and the same atoms of each slab alone. The values are those of the pair with the highest work of separation less the cost of its two cuts, which is the potential's less what the bare slabs gain in DFT. Band edges are the unstrained bulk crystals' in HSE06, plus spin–orbit shifts from r²SCAN in VASP where an element is as heavy as Cu (in a magnet, only with Se, Br, Te or I). They are lined up by the atoms' potentials in each slab's middle, and followed to the interface along any field there. Where a metal's carriers enter r²SCAN's own bands, they are read just behind the relaxed atoms. The crystals were relaxed once beforehand in VASP's r²SCAN+rVV10, and PET-MAD ranked their faces.", "check_against_measurements": {"summary": "The barriers were compared with published measurements on 249 pairs, whatever face was measured and with a pair's two barriers related by its measured gap, and were 0.45 eV off for electrons and 0.53 for holes (root mean square), with the largest misses on wide gaps. Their differences between two substrates under one metal beat predicting none, though for electrons only narrowly without the gaps of over 5 eV, but those between two metals on one substrate didn't: they were 0.44 eV off against 0.38, though 70% of those measured at 0.2 eV or more had the right sign. The works were compared with those of 62 pairs, mostly from liquid drops on ceramics or glass and then raised by 28% (the median by which the solid metals' calculated surface energies exceed their liquids' measured surface tensions), and were 0.76 J/m² too high on average, most of all on nitrides, SiC and diamond, and their differences were worse than predicting none (1.04 against 0.54 J/m²). The dipole is unchecked. Where two metals' barriers were calculated to differ by 0.65 eV or more, the measured difference was typically a third of that, so a ranking of metals is the calculation's, and may not hold in real contacts. The 25 electron barriers that were calculated at 0.6 eV or less, with 1.5 eV or more for holes, were 0.5 eV too low on average. About a fifth of the library was added after this comparison: most of its magnets, ordered alloys and semimetals, every crystal of over 24 atoms, and those with Pr, Nd or a noble gas. Eleven electron barriers with those metals, seven of them Cr's, were then 0.77 eV off, or 0.43 without Cr on BN, which was 2.2 eV too low. Three more were stopped unfinished.", "properties": {"electron barrier": {"bar": "missed, with an error in a change of substrate of 0.63 eV, against a bar of 0.40 and 1.31 for predicting no change", "least_change_taken_as_resolved": "0.65 eV"}, "hole barrier": {"bar": "missed, with an error in a change of substrate of 0.80 eV, against a bar of 0.40 and 1.71 for predicting no change", "least_change_taken_as_resolved": "0.8 eV"}}, "failed": {"a barrier's change between two metals on one substrate": "an error of 0.44 eV, against a bar of 0.40 and 0.38 for predicting no change", "work of separation": "an error in a change of 1.04 J/m², against a bar of 0.45 and 0.54 for predicting no change"}}, "known_limit": "Against measurements of liquid metals on crystals with a gap, this method's works of separation did worse than predicting no change. They are those of ideal, clean faces, and can be many times the measured ones, above all on diamond, SiC and nitrides.", "no_result": "The band edges of bulk GeSb₄Te₇ couldn't be calculated, so no DFT was run on the interface. The electrons did not reach self-consistency.", "run_times": ["structure search with the learned potential PET-MAD and D3 (144 atoms): 162 s on 16 vCPUs (AMD EPYC).", "r²SCAN+rVV10 potentials and edges of a bulk crystal in our DFT code (12 atoms): 17 s on 16 vCPUs (AMD EPYC).", "HSE06 band edges of a bulk crystal in our DFT code (12 atoms): 36 s on 16 vCPUs (AMD EPYC).", "a step, with no result: 393 s on 16 vCPUs (AMD EPYC)."]}